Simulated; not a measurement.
{"formula": "CsLu(BH4)4", "space_group": "I4_1/a", "property": "effective masses", "method": {"name": "r²SCAN without spin–orbit coupling or phonons, as the bare bands' conductivity masses, averaged over each edge's carriers at 300 K", "program": "The DFT code and BoltzTraP2 26.3.1", "known_error": "We have no test on bands as narrow as its holes', whose masses depend strongly on the functional, and whose real carriers often hop as small polarons, while in our tests the electrons' masses of 12 semiconductors were 8% off HSE06's."}, "notes": ["A carrier's mass is the harmonic mean over directions.", "The distance to the next band is the least at one k-point, among the states within 0.1 eV of the edge.", "Coordinates of k are in the reciprocal axes of the conventional cell.", "The remaining notes are on the crystal's structure and ground state.", "The gap in r²SCAN is typically 20 to 30% too narrow, by our tests."], "structure": {"origin_choice": 2, "cell": {"a": 7.432, "c": 18.896}, "sites": [["Cs", "4a", 0, 0.25, 0.125], ["Lu", "4b", 0, 0.25, 0.625], ["B", "16f", 0.107, 0.0008, 0.6949], ["H", "16f", 0.0517, 0.4648, 0.7077], ["H", "16f", 0.11, 0.4436, 0.545], ["H", "16f", 0.1156, 0.4681, 0.3691], ["H", "16f", 0.1285, 0.0867, 0.9796]], "relaxed_in": "r²SCAN", "starting_structure": "a guess, made by putting other elements into another crystal's structure, and relaxing or resizing it with learned potentials"}, "values": {"electron_mass_mₑ": 1.9, "electron_masses_by_direction_mₑ": {"in the ab plane": 2.5, "along c": 1.2}, "electron_density_of_states_mass_mₑ": 4.3, "effective_density_of_conduction_states_at_300_K_per_cm3": 2.2e+20, "conduction_bottom_at": "zone-boundary point k = (0, 0, 1)", "distance_to_the_next_conduction_band_eV": 0.0, "hole_mass_mₑ": 9.6, "hole_masses_by_direction_mₑ": {"in the ab plane": 11, "along c": 8.0}, "hole_density_of_states_mass_mₑ": 12, "effective_density_of_valence_states_at_300_K_per_cm3": 1e+21, "valence_top_at": "near k = (0.23, 0.17, 0)", "distance_to_the_next_valence_band_eV": 0.0}, "ground_state": {"method": "r²SCAN", "program": "dft", "energy_above_hull_meV_per_atom": 0, "magnetic_order": "none"}, "notes_on_the_results": {"notes": ["Two bands meet at the conduction bottom, to within 5 meV."]}, "run_times": {"this_property": ["r²SCAN single point with band energies, 6 runs (44 atoms, 3×3×3 k-mesh): from 7 s (bands at 3 k-points) to 43 s (bands at 320 k-points) on 16 vCPUs (Intel Xeon), summing to 2.8 min.", "r²SCAN single point with band energies (44 atoms, 3×3×3 k-mesh, bands at 2 k-points): 17 s on 4 vCPUs (Intel Xeon).", "BoltzTraP2, band interpolation and Boltzmann transport (44 atoms, 12 bands, 411 irreducible k-points): 10 s on 4 vCPUs (AMD EPYC).", "Together these used 46 vCPU-minutes."]}}